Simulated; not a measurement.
{"formula": "AuCrS4", "space_group": "P2/m", "property": "phonon spectrum", "method": {"name": "harmonic phonons by finite displacements in r²SCAN", "program": "The DFT code for the forces and phonopy 4.13 for the interpolation, with our own scripts for the force constants and sums", "known_error": "In our tests of r²SCAN on magnetic insulators, mostly with a U, the highest optical frequency at Γ, without any longitudinal shift, was typically 1% from the measured one and at worst 35% (17 crystals), and the entropy, which lacks the spins' part, up to 22% too low (4)."}, "notes": ["The force constants are from frozen waves at 8 distinct wavevectors, on a superlattice that is at least 7 Å across.", "On a superlattice under 10 Å across the displacements may be off by 5% or more, since it has few of the long waves on which they rest.", "The sums over the modes are given whether or not the crystal survives to each temperature, and leave out anharmonicity, thermal expansion and the spins' part.", "An instability between the calculated wavevectors could be missed, as could a weak one to a uniform strain.", "The Debye temperature is that of a Debye spectrum with the same mean frequency, and can lie far from the usual one, which rests on the sound waves.", "The dispersion's lines are in the reciprocal axes of the conventional cell, and run from Γ up to the wave that doubles the primitive cell. A point with * is interpolated, which is least sure for the lowest branches, and can make a real mode imaginary. On a superlattice under 10 Å across, a low mode with * can be off by half or more, as one was in our test of HfVGe. Without the LO–TO splitting, its longitudinal modes may be too low at ζ = 0, and any interpolated point is less sure.", "Wavevectors q are in the reciprocal axes of the conventional cell.", "The values leave out spin–orbit coupling.", "The remaining notes are on the crystal's structure and ground state.", "r²SCAN can choose the wrong magnetic order, or give one to a crystal that really has none."], "caution": "Some of these results are doubtful; see the notes after them.", "values": {"has_imaginary_modes": false, "highest_frequency_cm-1": 459, "optical_frequencies_at_gamma_cm-1": [90, 94, 136, 209, 217, 243, 268, 294, 299, 300, 314, 340, 347, 353, 458], "frequencies_at_zone_boundary_cm-1": {"q = (1/2, 0, 1/2)": [34, 48, 89, 114, 126, 142, 164, 223, 257, 271, 287, 299, 318, 334, 342, 348, 349, 452], "q = (1/2, 0, 0)": [47, 51, 57, 128, 129, 155, 189, 211, 224, 266, 300, 300, 322, 324, 342, 352, 356, 452], "q = (0, 0, 1/2)": [50, 51, 55, 81, 90, 102, 197, 240, 254, 268, 292, 292, 307, 314, 343, 347, 349, 459], "q = (0, 1/2, 0)": [76, 112, 125, 151, 155, 179, 195, 229, 254, 259, 262, 300, 309, 343, 344, 346, 349, 455], "q = (0, 1/2, 1/2)": [78, 112, 147, 147, 170, 186, 197, 200, 229, 258, 296, 299, 310, 328, 343, 352, 353, 456], "q = (1/2, 1/2, 1/2)": [79, 105, 140, 154, 160, 173, 197, 206, 241, 280, 293, 298, 302, 305, 337, 344, 352, 449], "q = (1/2, 1/2, 0)": [81, 116, 132, 155, 156, 156, 196, 240, 246, 263, 280, 298, 302, 320, 345, 346, 346, 449]}, "dispersion_cm-1": {"(ζ, 0, 0)": {"ζ = 0": [0, 0, 0, 90, 94, 136, 209, 217, 243, 268, 294, 299, 301, 314, 340, 347, 353, 458], "ζ = 1/8*": [21, 23, 33, 98, 101, 136, 198, 216, 249, 258, 299, 303, 304, 314, 340, 347, 353, 457], "ζ = 1/4*": [39, 39, 47, 109, 128, 138, 183, 214, 242, 258, 300, 307, 314, 315, 341, 349, 354, 455], "ζ = 3/8*": [45, 50, 53, 122, 131, 153, 181, 212, 229, 264, 300, 303, 320, 322, 342, 351, 355, 453], "ζ = 1/2": [47, 51, 57, 128, 129, 155, 189, 211, 224, 266, 300, 300, 322, 324, 342, 352, 356, 452]}, "(0, ζ, 0)": {"ζ = 0": [0, 0, 0, 90, 94, 136, 209, 217, 243, 268, 294, 299, 301, 314, 340, 347, 353, 458], "ζ = 1/8*": [27, 40, 66, 98, 115, 133, 209, 216, 240, 267, 297, 298, 308, 313, 337, 349, 350, 458], "ζ = 1/4*": [48, 76, 116, 121, 129, 158, 189, 232, 239, 258, 287, 307, 312, 324, 335, 343, 353, 457], "ζ = 3/8*": [66, 103, 122, 145, 156, 167, 187, 241, 247, 249, 270, 305, 310, 338, 338, 345, 351, 456], "ζ = 1/2": [76, 112, 125, 151, 155, 179, 195, 229, 254, 259, 262, 300, 309, 343, 344, 346, 349, 455]}, "(0, 0, ζ)": {"ζ = 0": [0, 0, 0, 90, 94, 136, 209, 217, 243, 268, 294, 299, 301, 314, 340, 347, 353, 458], "ζ = 1/8*": [14, 17, 25, 88, 92, 133, 204, 224, 243, 268, 293, 300, 300, 314, 341, 346, 352, 458], "ζ = 1/4*": [27, 32, 47, 82, 89, 125, 200, 235, 244, 268, 292, 297, 303, 314, 343, 345, 352, 459], "ζ = 3/8*": [40, 45, 60, 80, 84, 112, 198, 239, 250, 268, 292, 294, 306, 314, 344, 345, 350, 459], "ζ = 1/2": [50, 51, 55, 81, 90, 102, 197, 240, 254, 268, 292, 292, 307, 314, 343, 347, 349, 459]}}, "density_of_states": {"bin_width_cm-1": 25, "percent_of_modes": [0, 3, 5, 5, 6, 8, 8, 5, 2, 9, 6, 7, 13, 14, 5, 0, 0, 0, 5]}, "mean_frequency_cm-1": 239, "mean_frequency_by_element_cm-1": {"Au": 117, "Cr": 233, "S": 271}, "debye_temperature_of_the_mean_frequency_K": 458, "widest_gap_cm-1": 93, "branch_groups": [{"branches": 17, "range_cm-1": [0, 356], "kinetic_energy_percent": {"S": 65, "Au": 18, "Cr": 18}}, {"branches": 1, "range_cm-1": [449, 459], "kinetic_energy_percent": {"S": 100}}], "zero_point_energy_meV_per_atom": 44.4, "vibrational_free_energy_meV_per_atom": {"50 K": 44, "100 K": 42, "200 K": 28, "298 K": 5, "600 K": -105, "1000 K": -311}, "vibrational_entropy_J_per_K_mol_atoms": {"50 K": 2.3, "100 K": 7.5, "200 K": 18.2, "298 K": 26.4, "600 K": 42.7, "1000 K": 55.2}, "isochoric_heat_capacity_J_per_K_mol_atoms": {"50 K": 4.4, "100 K": 11.2, "200 K": 19.2, "298 K": 22.0, "600 K": 24.1, "1000 K": 24.7}, "isochoric_specific_heat_at_298_K_J_per_g_K": 0.35, "mean_on_site_force_constant_N_per_m": {"Au": 239, "Cr": 188, "S": 156}, "rms_displacement_along_one_axis_at_298_K_Å": {"Au": 0.083, "Cr": 0.075, "S": 0.086}, "rms_displacement_along_one_axis_at_0_K_Å": {"Au": 0.032, "Cr": 0.041, "S": 0.049}, "rms_displacement_by_axis_at_298_K_Å": {"Au": {"a": 0.103, "b": 0.068, "c": 0.073}, "Cr": {"a": 0.075, "b": 0.07, "c": 0.08}, "S": {"a": 0.089, "b": 0.078, "c": 0.089}}}, "structure": {"cell": {"a": 4.74, "b": 3.534, "c": 6.994, "beta": 91.5}, "sites": [["Au", "1a", 0, 0, 0], ["Cr", "1f", 0, 0.5, 0.5], ["S", "2m", 0.3203, 0, 0.4095], ["S", "2n", 0.1964, 0.5, 0.8207]], "relaxed_in": "r²SCAN", "starting_structure": "a guess, made by putting other elements into another crystal's structure, and relaxing or resizing it with learned potentials"}, "ground_state": {"method": "r²SCAN", "program": "dft", "energy_above_hull_meV_per_atom": 53, "magnetic_order": "antiferromagnetic"}, "notes_on_the_results": {"notes": ["No Born charges could be had, so the LO–TO splitting is left out near Γ, and the top of each band of modes may be too low. So may the highest frequency, and any gap between the bands may be too wide or not be real.", "The zone's boundary is listed only where a wave doubles the cell. The softest mode there has 75% of its kinetic energy on Au and 25% on S, and moves the atoms mostly along a. Au moves furthest.", "The forces are those of its calculated antiferromagnetic order at 0 K.", "The remaining notes are on the crystal's structure and ground state.", "Calculated moments can open a gap as narrow as this crystal's in one that is really a metal, as r²SCAN's do in TaSe₂, though a real gap may also be wider."]}, "run_times": {"this_property": ["r²SCAN single point, 59 runs (spin-polarised): from 18 s (12 atoms, 240 k-points) to 90 s (24 atoms, 120 k-points) on 16 vCPUs, summing to 55 min.", "PBEsol+U single point, 13 runs (12 atoms, spin-polarised): from 6 s (24 k-points, light settings) to 23 s (168 k-points) on 4 vCPUs (AMD EPYC), summing to 2.7 min.", "PBEsol+U single point, 2 runs (12 atoms, spin-polarised): 11 s (192 k-points) and 20 s (420 k-points) on 16 vCPUs (AMD EPYC).", "PBEsol+U search for the lowest filling of the orbitals, 2 runs (12 atoms, 12 k-points, spin-polarised, light settings): 4 to 5 s each on 4 vCPUs (AMD EPYC).", "PBEsol+U relaxation (12 atoms, 72 k-points, spin-polarised, 7 steps): 11 s on 16 vCPUs (AMD EPYC).", "PBEsol+U single point with band energies, 3 runs (12 atoms, 420 k-points, spin-polarised): from 17 s (bands at 32 k-points) to 29 s (bands at 297 k-points) on 16 vCPUs (AMD EPYC), summing to 63 s.", "phonopy, phonon spectrum and thermal properties from given force constants (6 atoms): 1 s on 4 vCPUs (AMD EPYC).", "phonopy, phonon density of states from given force constants (6 atoms): 1 s on 4 vCPUs (AMD EPYC).", "phonopy, phonon dispersion from given force constants (6 atoms): 1 s on 4 vCPUs (AMD EPYC).", "Together these used 15 vCPU-hours."]}}